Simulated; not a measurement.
{"property": "nucleation of a metal on a surface: a small cluster, flat against heaped", "metal": "Mo", "atoms": 5, "substrate": "α-cristobalite SiO₂(101) with 4.9 NH₂ per nm²", "series": ["Mo clusters on α-cristobalite SiO₂(101) with 4.9 NH₂ per nm², by the number of atoms", "Clusters of 5 atoms on α-cristobalite SiO₂(101) with 4.9 NH₂ per nm², by the metal", "Clusters of 5 Mo atoms, by the substrate"], "slab": "The slab was cut from the bulk crystal, with two sheets of tetrahedra. Its lowest layers are held at the bulk's places, and their cut bonds are capped with H. Its top was annealed with the learned potential PET-MAD-S 1.6, and r²SCAN+rVV10 then chose among several forms. Its cell has 120 atoms. Its top sheet keeps the crystal's tilts. So a structure in which the slab's atoms have moved far can count some of that gain as binding.", "method": "Plane-wave PAW DFT, with a dipole correction, a 2×2 k-mesh and 0.03 eV of Gaussian smearing, from which the energies are extrapolated to none. r²SCAN+rVV10 (cutoff 570 eV) chose the structures. PBEsol (510 eV) and rev-vdW-DF2 (510 eV) relaxed those again wherever they give a value, with no wider search. All are on r²SCAN+rVV10's lattice. In the DFT code each final energy had a search for lower electronic states with collinear spins, which doesn't try every magnetic order. There is no spin–orbit, zero-point or thermal term, and no vibrations were calculated. The free atom is in each method's lowest state, which needn't be the real atom's.", "search": "The learned potentials PET-MAD-S v1.6.0 and PET-OMat-S v1.0.0 (with D3) and a third one relaxed 470 random, grown and altered starts, and any that split or came within 4.3 Å of its periodic image was dropped. r²SCAN+rVV10 at 450 eV on a 1×1 k-mesh shifted off Γ began to relax 19 of their low structures, and went on with 7, of which 4 had the full settings. A potential also chose some of the relaxations' steps, but every structure here ends on DFT's own forces (at most 0.06 eV/Å, or 0.08 in the other relaxed methods).", "definitions": "A cluster is heaped if an atom sits on top of others, or stands over 1.2 Å above one and clearly further from the slab, so an upright one counts. Any other is called flat, and can be tilted, puckered or even three-dimensional. Either may be a saddle. One under which a bond of the slab has parted counts apart, as reacted. Reactions, alloying and defects weren't searched for. But for their difference, the energies are of the lower of flat and heaped, and a positive binding is a gain.", "known_errors": "This method missed our own marks against measurements. In r²SCAN+rVV10, dimers' binding on metals had a median error of 47% (0.09 eV; always guessing the measured median gives 34%), too strong in 6 of 14, with the right sign in 10 of 11 changes over 0.1 eV. Lone atoms' binding, nearly all on metals, had a median error of 26% (0.53 eV; always guessing the measured median gives 15%), too strong in 21 of 26, with the right sign in 48 of 62 changes over 0.1 eV. Whether the flat cluster of six is the lower gave the observed wetting in 50 of 59 pairs, and wrongly said 'wets' in 9 and 'does not wet' in 0, while guessing that metals alone are wetted gets 50. No nitride, silica or passivated face was among these. A search of twice the effort from another seed, on 25 random pairs of this sort, ended over 0.1 eV lower for 8 of 129 structures and as much higher for 1 (by at most 1.2 eV, or 11% of that one's binding against free atoms). It found 6 forms that the first hadn't, and missed 3. With a denser mesh (and a metal one layer thicker) or a wider sheet, the binding per atom of 12 clusters of four against free atoms moved by at most 0.09 eV (2%). Heaped less flat moved by at most 0.11 eV (10% of its mean size), but for one case whose new search missed the lowest heap, by 2.0 eV.", "doubts": ["Some of these results are doubtful; see the notes after them."], "energies_eV": {"heaped less flat, for the whole cluster (positive if flat is lower)": {"r²SCAN+rVV10": -1.75, "PBEsol": -1.57, "rev-vdW-DF2": -1.5}, "binding per atom, against lone adatoms": {"r²SCAN+rVV10": 2.29, "PBEsol": 3.56, "rev-vdW-DF2": 3.23}, "binding of the last atom, against a lone adatom": {"r²SCAN+rVV10": 3.31, "PBEsol": 4.39, "rev-vdW-DF2": 4.06}, "energy per atom over the bulk metal": {"r²SCAN+rVV10": 3.16, "PBEsol": 3.15, "rev-vdW-DF2": 3.02}, "binding per atom, against free atoms": {"r²SCAN+rVV10": 2.83, "PBEsol": 3.97, "rev-vdW-DF2": 3.74}, "binding against two clusters, of 3 and 2 atoms": {"r²SCAN+rVV10": 3.85, "PBEsol": 4.15, "rev-vdW-DF2": 3.91}}, "agreement_on_the_sign": {"heaped less flat, for the whole cluster (positive if flat is lower)": "all 3 methods agree", "binding per atom, against lone adatoms": "all 3 methods agree"}, "reacted_over_the_lowest_intact_in_r²SCAN+rVV10_eV": -0.38, "structures_in_r²SCAN+rVV10": {"surface_cell_ang": [[12.86, 0.0], [-2.05, 12.69]], "flat": {"shape": "planar", "raised_atoms": 0, "distances_between_neighbours_ang": [2.12, 2.13, 2.22, 2.23, 2.33, 3.36, 3.37], "each_atom's_nearest_in_the_slab_ang": ["N 2.23", "O 2.49", "N 2.34, H 2.57", "N 2.28", "O 2.50"], "heights_over_the_clean_slab's_highest_atom_but_H_ang": [1.12, 0.86, 1.49, 1.54, 0.84], "largest_move_of_a_slab_atom_but_H_ang": 0.23, "bader_charge_e": 0.21, "atoms'_Hirshfeld_moments_muB": [-0.1, 0.6, -0.7, 0.6, -0.4], "moment_of_the_cell_muB": 0.0, "highest_filled_and_lowest_empty_level_on_the_mesh_from_the_vacuum_eV": [-3.44, -2.44], "binding_within_the_cluster_lifted_off_and_frozen_eV": 9.15, "binding_of_that_frozen_cluster_to_the_slab_eV": 3.23, "distance_to_its_periodic_image_ang": 9.4, "atoms_from_its_middle_ang": ["Mo 1.13 1.33 -0.05", "Mo -1.07 1.58 -0.31", "Mo -1.79 -0.31 0.32", "Mo 0.00 -1.81 0.37", "Mo 1.73 -0.78 -0.33"], "nearest_slab_atoms_ang": ["N 2.25 2.53 -1.55", "N 0.00 -3.53 -1.13", "N -3.66 -0.33 -1.09", "O -2.00 1.37 -2.61", "O 1.77 -1.85 -2.59", "H -4.13 0.35 -0.49", "H 3.25 2.48 -1.32", "H 1.99 3.52 -1.48", "H 0.69 -4.21 -0.81", "H -0.92 -3.98 -1.19", "H -4.31 -1.10 -1.19", "Si 0.41 -2.77 -2.65", "H -1.59 4.70 -0.81", "Si 1.99 1.82 -3.13", "H -3.03 -3.01 -1.25", "O 2.88 0.47 -3.27"]}, "heaped": {"shape": "three-dimensional", "raised_atoms": 2, "distances_between_neighbours_ang": [2.22, 2.3, 2.32, 2.35, 2.4, 2.4, 2.65, 2.84, 2.85, 3.37], "each_atom's_nearest_in_the_slab_ang": ["N 2.25", "H 4.03", "O 2.40, H 2.40, N 2.40", "N 2.49", "H 3.45"], "heights_over_the_clean_slab's_highest_atom_but_H_ang": [1.25, 3.33, 0.84, 1.27, 2.64], "largest_move_of_a_slab_atom_but_H_ang": 0.56, "bader_charge_e": 0.08, "atoms'_Hirshfeld_moments_muB": [0.1, 0.0, -0.1, 0.1, -0.1], "moment_of_the_cell_muB": 0.0, "highest_filled_and_lowest_empty_level_on_the_mesh_from_the_vacuum_eV": [-3.11, -2.16], "binding_within_the_cluster_lifted_off_and_frozen_eV": 10.88, "binding_of_that_frozen_cluster_to_the_slab_eV": 3.26, "distance_to_its_periodic_image_ang": 9.9, "atoms_from_its_middle_ang": ["Mo 1.34 0.64 -0.62", "Mo -0.10 -0.65 1.47", "Mo -1.22 0.11 -1.03", "Mo 0.35 -1.54 -0.60", "Mo -0.37 1.44 0.78"], "nearest_slab_atoms_ang": ["N 2.47 1.67 -2.28", "O -1.72 0.49 -3.34", "H -2.79 -1.68 -1.35", "N -3.28 -0.89 -1.76", "N 0.42 -3.80 -1.65", "H 2.17 2.64 -2.18", "H 3.47 1.65 -2.03", "H -0.50 -4.16 -1.43", "H 1.13 -4.33 -1.14", "Si -3.08 -0.43 -3.40", "H -4.16 -0.71 -1.29", "Si 0.71 -3.52 -3.33"]}, "reacted": {"shape": "three-dimensional", "distances_between_neighbours_ang": [2.19, 2.27, 2.33, 2.33, 2.36, 2.57, 2.67, 2.8, 3.04, 3.39], "each_atom's_nearest_in_the_slab_ang": ["H 3.61", "H 2.02, N 2.33", "H 3.00, H 3.09", "H 1.76, N 2.02, N 2.32", "H 3.05, N 3.46"], "heights_over_the_clean_slab's_highest_atom_but_H_ang": [3.01, 1.68, 3.08, 0.81, 3.3], "slab_bonds_parted": {"H–N": 1}, "largest_move_of_a_slab_atom_but_H_ang": 0.56, "bader_charge_e": 0.92, "atoms'_Hirshfeld_moments_muB": [0.0, 0.0, 0.0, 0.0, 0.0], "moment_of_the_cell_muB": 0.0, "highest_filled_and_lowest_empty_level_on_the_mesh_from_the_vacuum_eV": [-3.33, -2.28], "distance_to_its_periodic_image_ang": 10.3, "atoms_from_its_middle_ang": ["Mo -0.23 -1.34 0.63", "Mo 1.46 -0.46 -0.70", "Mo 0.78 1.27 0.71", "Mo -0.70 -0.10 -1.57", "Mo -1.31 0.64 0.93"], "nearest_slab_atoms_ang": ["H 0.74 0.64 -2.23", "N -1.46 -1.54 -2.76", "N -1.43 1.98 -2.26", "N 2.96 -1.28 -2.28", "H -2.36 -1.83 -2.38", "H -1.04 2.50 -1.47", "H 2.77 -2.28 -2.27", "H -2.46 2.02 -2.20", "H 3.91 -1.17 -1.91"]}}, "lone_adatom": {"binding_against_the_free_atom_eV": {"r²SCAN+rVV10": 0.53, "PBEsol": 0.41, "rev-vdW-DF2": 0.5}, "in_r²SCAN+rVV10": {"each_atom's_nearest_in_the_slab_ang": ["N 2.59"], "heights_over_the_clean_slab's_highest_atom_but_H_ang": [1.16], "largest_move_of_a_slab_atom_but_H_ang": 0.36, "bader_charge_e": 0.05, "atoms'_Hirshfeld_moments_muB": [5.6], "moment_of_the_cell_muB": 6.0, "highest_filled_and_lowest_empty_level_on_the_mesh_from_the_vacuum_eV": [-3.2, -1.22]}}, "free_atom's_unpaired_electrons": {"r²SCAN+rVV10": 6.0, "PBEsol": 6.0, "rev-vdW-DF2": 6.0, "HSE06+D3(BJ)": 6.0}, "bulk_metal_cohesive_energy_eV": {"r²SCAN+rVV10": 5.99, "PBEsol": 7.12, "rev-vdW-DF2": 6.76}, "clean_slab_in_r²SCAN+rVV10": {"band_edges_from_the_vacuum_on_a_2x2_mesh_through_Gamma_eV": [-5.94, -0.5]}, "other_runs": "Those of the lone adatom, the clean slab and the other references are in this pair's record of two atoms, and each smaller cluster's in its own.", "notes_on_the_results": {"doubts": ["Under the flat cluster of 4, a slab atom over 4.5 Å away moved by 0.8 Å, so its energy may include a change of the surface itself.", "Under the flat cluster, a slab atom over 4.5 Å away moved by 1.2 Å, so its energy may include a change of the surface itself.", "Under the heaped cluster, a slab atom over 4.5 Å away moved by 1.2 Å, so its energy may include a change of the surface itself.", "With 3 and 5 Mo a reacted structure lies lower in r²SCAN+rVV10, so the intact ones that the energies use are only metastable.", "The program questioned the state or energy of the lone adatom in HSE06+D3(BJ) (dispersion_reference_change)."]}, "run_times": ["relaxations with a learned potential, and not DFT, 4 runs (125 atoms): 1 to 26 s each on one shared H100.", "search for a cluster's structures on the learned potential PET-MAD-S v1.6.0 (125 atoms): 1,267 s on 8 vCPUs (AMD EPYC).", "search for a cluster's structures on the learned potential PET-OMat-S v1.0.0 (125 atoms): 924 s on 8 vCPUs (AMD EPYC).", "r²SCAN+rVV10 points of a first look at a cluster (first steps chosen on PET-MAD-S v1.6.0, corrected to them), in the DFT code, 6 runs (125 atoms): 543 to 879 s each on 8 vCPUs (AMD EPYC 9755, Intel Xeon).", "r²SCAN+rVV10 points of a first look at a cluster (first steps chosen on PET-OMat-S v1.0.0, corrected to them), in the DFT code, 5 runs (125 atoms): 293 to 1,723 s each on 8 vCPUs (AMD EPYC, AMD EPYC 9755, Intel Xeon).", "r²SCAN+rVV10 points of a first look at a cluster, in the DFT code, 8 runs (125 atoms): 416 to 842 s each on 8 vCPUs (AMD EPYC, AMD EPYC 9755, Intel Xeon).", "r²SCAN+rVV10 points that relax a cluster (first steps chosen on PET-MAD-S v1.6.0, corrected to them), in the DFT code (125 atoms): 1,341 s on 8 vCPUs (AMD EPYC 9755).", "r²SCAN+rVV10 points that relax a cluster (first steps chosen on PET-OMat-S v1.0.0, corrected to them), in the DFT code (125 atoms): 2,121 s on 8 vCPUs (Intel Xeon).", "r²SCAN+rVV10 points that relax a cluster, in the DFT code, 5 runs (125 atoms): 131 to 809 s each on 8 vCPUs (AMD EPYC 9755, Intel Xeon).", "r²SCAN+rVV10 points that relax a cluster, with the search for lower states (first steps chosen on PET-MAD-S v1.6.0, corrected to them), in the DFT code (125 atoms): 577 s on 16 vCPUs (AMD EPYC).", "r²SCAN+rVV10 points that relax a cluster, with the search for lower states, in the DFT code, 3 runs (125 atoms): 1,220 to 5,085 s each on 16 vCPUs (Intel Xeon).", "PBEsol points that relax a cluster, with the search for lower states (first steps chosen on PET-MAD-S v1.6.0, corrected to them), in the DFT code (125 atoms): 697 s on 16 vCPUs (Intel Xeon).", "rev-vdW-DF2 points that relax a cluster, with the search for lower states (first steps chosen on PET-MAD-S v1.6.0, corrected to them), in the DFT code (125 atoms): 539 s on 16 vCPUs (Intel Xeon).", "r²SCAN+rVV10 single points of a cluster lifted off its slab, with the search for lower states, in the DFT code, 2 runs (5 atoms): 223 to 407 s each on 8 vCPUs (AMD EPYC, AMD EPYC 9755).", "PBEsol points that relax a cluster, with the search for lower states, in the DFT code (125 atoms): 451 s on 16 vCPUs (Intel Xeon).", "rev-vdW-DF2 points that relax a cluster, with the search for lower states, in the DFT code (125 atoms): 811 s on 16 vCPUs (Intel Xeon)."]}